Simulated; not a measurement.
{"property": "binding of a point defect to a dislocation", "host": "W", "host_structure": "bcc", "dislocation": "1/2⟨111⟩ edge dislocation", "burgers_vector": "1/2⟨111⟩, 2.73 Å long", "line": "⟨112⟩", "glide_plane": "{110}", "defect": "Mo in place of W", "series": ["Substitutes for W, and its vacancy, at the 1/2⟨111⟩ edge dislocation in W, by defect", "Mo in place of W at the dislocations of W, by dislocation", "Substitutional Mo at the 1/2⟨111⟩ edge dislocation in bcc elements, by host"], "definition": "The defect's energy in the perfect crystal less that at its best place found at the core, each over the same cell without it, so that a positive value means attraction. The defect is defined by the atoms added and removed, and may take any shape.", "cell": "A periodic cell of 609 atoms, 7.7 Å long along the line, has two straight dislocations of opposite sign. Each lies 24 Å from the nearest other, and the cell was strained to cancel its mean normal stresses across the line, which leaves shear stresses of up to 0.2 GPa. One dislocation takes the defect.", "method": "Plane-wave PAW DFT in our DFT code, at 0 K, with no vibrations or spin–orbit coupling. Every run has a cutoff of 330 eV (the middle of its fade, and below the program's default for many elements), with our DFT code's larger frozen core for W, and Gaussian smearing of 0.25 eV. PBEsol relaxed the structures, at its own lattice. The values in r²SCAN and RPBE are single points on those, scaled to each one's own volume. Each supercell's energy follows our DFT code's search for lower electronic states, magnetic ones included. The reference is a perfect supercell of 216 atoms with the same length along the line. Forces are under 0.02 eV/Å, with the atoms over 11 Å across the line from the defect held, on a 1×1×2 k-mesh that is shifted by a quarter step. Half-shifted meshes of 2×2×8 and 3×3×8 in the two cells, run from the same moments with no new search, change PBEsol's binding by +0.00 eV, which is added to each method's value. They also decide between places within 0.08 eV.", "search": "At the core the learned potential PET-MAD made 48 relaxations, from unlike sites and from random leaps. DFT relaxed 6 structures: the lowest of those and some sites picked for their strain or bonding. The perfect crystal was searched likewise, with 1 in DFT.", "known_errors": "This kind of calculation narrowly missed its check against measurements. r²SCAN gave 9 of 13 bindings within a factor of 1.5 (median error 18%), while H in Al, N in Fe, O in Ta and Ag in Al were 36 to 70% too weak. Differences between like cases had 13 of 16 signs right, but a median error of 53%, where 50% was allowed. That covers only the hosts Al, Fe, Ni, Cu, Ag, Ta and W. In a test with embedded-atom potentials, this cell bound a vacancy 6% more strongly in W and 2% more strongly in Fe than a cell over twice as wide. In 5 DFT repeats, a line at least half as long again changed the binding by 0.015 eV (3%) on average. In 11 random cases, a search twice as wide and from another seed changed none by over 0.03 eV (3%). On nine bindings in Al, Cu, Mo and W, eight of them in smaller cells, r²SCAN in VASP differed by 0.012 eV (2%) on average, and by at most 0.035 eV (9%). On 27 in Al, Nb and Ta it differed by 0.029 eV (4%) on average, and most for Fe, whose moments differed too: by 0.12 eV (14%) in Ta, and by 0.23 eV in Nb, where our DFT code found no binding. In 58 tests of r²SCAN, PBEsol and RPBE on small cells, these settings gave forces within 0.5% of those at 600 eV with the default cores.", "binding_energy_eV": {"PBEsol": 0.13, "r²SCAN": 0.12, "RPBE": 0.12}, "agreement": "All find attraction. They span 0.01 eV, or 8% of their mean size.", "by_place": {"about": "PBEsol's binding at each unlike place that it relaxed, on the relaxations' mesh, plus the finer meshes' change of the best place's binding. So the other rows can be 0.1 eV off.", "columns": ["x from the core's middle (Å)", "y", "the clean site's volume (% over the crystal's)", "nearest atoms", "binding (eV)"], "rows": [[-1.0, -0.6, -2.9, "10 W at 2.45–3.05 Å", 0.13], [0.6, -0.6, -3.0, "10 W at 2.46–3.05 Å", 0.12], [-0.2, -0.6, -2.8, "10 W at 2.47–3.02 Å", 0.12], [0.4, 1.8, 16.7, "10 W at 2.65–3.28 Å", 0.08], [-0.2, -2.9, -5.0, "14 W at 2.60–3.14 Å", 0.06], [-4.7, -14.0, -0.1, "14 W at 2.71–3.16 Å", 0.0, "between the dislocations"]]}, "structures_in_PBEsol": {"about": "Of the main states. Atoms are given in Å from the guest, with z along the line, and at the core y normal to {110}. The crystal's nearest neighbours are 2.73 Å apart. A Löwdin charge depends on its basis, and suits only a comparison of the two places.", "clean_core": {"atoms_unlike_the_crystal's_by_common_neighbour_analysis_in_7.73_ang_of_line": {"other": 12}}, "at_the_core": {"ang_from_the_core's_middle": 1.2, "side": "the extra half-plane's (compressed)", "clean_site's_Voronoi_volume_percent_over_the_crystal's": -2.9, "nearest_atoms": "10 W at 2.45–3.05 Å", "ang_off_its_site": 0.01, "host_atoms_that_moved_over_0.3_bonds": 0, "Lowdin_charge_e": 0.09, "moment_added_to_the_cell_muB": 0.0, "atoms": ["Mo 0.00 0.00 0.00", "W 2.45 0.02 0.10", "W -2.51 0.17 -0.02", "W 0.80 -2.24 -1.25", "W 0.09 2.37 1.32", "W -0.93 -2.20 1.31", "W 0.82 0.00 2.61", "W -0.85 0.05 -2.60", "W -0.97 2.40 -1.29", "W 1.63 0.00 -2.50", "W -1.68 0.10 2.55", "W -1.80 -2.16 -1.27", "W 1.68 -2.24 1.34", "W 2.52 2.38 -1.21", "W -2.92 2.49 1.30"]}, "in_the_perfect_crystal": {"nearest_atoms": "14 W at 2.73–3.16 Å", "ang_off_its_site": 0.0, "host_atoms_that_moved_over_0.3_bonds": 0, "Lowdin_charge_e": 0.15, "moment_added_to_the_cell_muB": 0.0, "atoms": ["Mo 0.00 0.00 0.00", "W 2.73 0.00 0.00", "W -0.91 -2.23 1.29", "W -2.73 0.00 0.00", "W 0.91 -2.23 -1.29", "W 0.91 0.00 2.57", "W -0.91 2.23 1.29", "W -0.91 0.00 -2.57", "W 0.91 2.23 -1.29", "W 1.82 -2.23 1.29", "W 1.82 2.23 1.29", "W -1.82 -2.23 -1.29", "W -1.82 2.23 -1.29", "W -1.82 0.00 2.58", "W 1.82 0.00 -2.58"]}}, "run_times": ["PBEsol relaxation of the host alone in the dipole's cell, with a search for lower electronic states, in our DFT code (609 atoms): 160 s on one H200.", "a search of a defect's sites and shapes, with the learned potential PET-MAD, 2 runs (216 to 609 atoms): 64 to 406 s each on 16 vCPUs (AMD EPYC).", "PBEsol relaxation of the defect in the dipole's cell, with a search for lower electronic states, in our DFT code (609 atoms): 137 s on one H200.", "PBEsol relaxation of the defect in the dipole's cell, with a search for lower electronic states, in our DFT code, 5 runs (609 atoms): 123 to 146 s each on one H100.", "PBEsol single point of the host alone in the dipole's cell, on a finer mesh, in our DFT code (609 atoms): 91 s on one H200.", "PBEsol single point of the defect in the dipole's cell, on a finer mesh, in our DFT code, 2 runs (609 atoms): 89 to 90 s each on one H100.", "PBEsol single point of the defect in the dipole's cell, on a finer mesh, in our DFT code (609 atoms): 90 s on one H200.", "r²SCAN single point of the defect in the dipole's cell, with a search for lower electronic states, in our DFT code (609 atoms): 190 s on one H100.", "r²SCAN single point of the host alone in the dipole's cell, with a search for lower electronic states, in our DFT code (609 atoms): 192 s on one H200.", "RPBE single point of the defect in the dipole's cell, with a search for lower electronic states, in our DFT code (609 atoms): 116 s on one H200.", "RPBE single point of the host alone in the dipole's cell, with a search for lower electronic states, in our DFT code (609 atoms): 109 s on one H200.", "PBEsol relaxation of the host alone in the perfect supercell, with a search for lower electronic states, in our DFT code (216 atoms): 879 s on 8 vCPUs (AMD EPYC).", "PBEsol relaxation of the defect in the perfect supercell, with a search for lower electronic states, in our DFT code (216 atoms): 1,103 s on 8 vCPUs (AMD EPYC).", "PBEsol single point of the host alone in the perfect supercell, on a finer mesh, in our DFT code (216 atoms): 26 s on one H200.", "PBEsol single point of the defect in the perfect supercell, on a finer mesh, in our DFT code (216 atoms): 28 s on one H200.", "r²SCAN single point of the defect in the perfect supercell, with a search for lower electronic states, in our DFT code (216 atoms): 1,766 s on 8 vCPUs (AMD EPYC).", "r²SCAN single point of the host alone in the perfect supercell, with a search for lower electronic states, in our DFT code (216 atoms): 1,447 s on 8 vCPUs (AMD EPYC).", "RPBE single point of the defect in the perfect supercell, with a search for lower electronic states, in our DFT code (216 atoms): 927 s on 8 vCPUs (AMD EPYC).", "RPBE single point of the host alone in the perfect supercell, with a search for lower electronic states, in our DFT code (216 atoms): 934 s on 8 vCPUs (AMD EPYC)."]}